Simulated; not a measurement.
{"material": "Cmc2₁ HfGeTe₄(010) on F-43m BN(110)", "family": "junctions of semiconductors and insulators", "design": {"substrate": "BN F-43m", "film": "HfGeTe4", "fit": 1}, "method": "One abrupt interface between two stoichiometric slabs in vacuum, at 0 K, with the film strained to the substrate. Each crystal was relaxed beforehand in r²SCAN+rVV10 in VASP. The learned potential PET-MAD ranked its faces and endings, and with D3 chose the arrangement, and but for a ferromagnet set the film's thinning and inner displacements and each slab's far face, which DFT holds as they are. r²SCAN+rVV10 in our DFT code (PAW, 480 eV, dipole correction) relaxed up to 6 Å on each side of the interface, and the same atoms of each slab alone, for up to three pairs of endings. The values are those of the pair with the highest work of separation less what its two cuts cost in the potential. Band edges are those of the unstrained bulk crystals in HSE06, plus any spin–orbit shift from r²SCAN in VASP, lined up by the atoms' potentials in each slab's middle, and followed to the interface along any field there.", "check_against_measurements": {"summary": "The valence offsets were compared with published measurements on 103 pairs, whatever face was measured, and the conduction offsets on 40, many of them derived from measured gaps. They were 0.91 and 0.93 eV off (root mean square). Half of the valence offsets were within 0.38 eV, but 19 missed by over 1 eV, and the worst by 3.9 eV. Sorted afterwards, those with a face that is said to be made neutral by a partly filled plane, or with a warning of a field, did no better than predicting no change, and those with a gap of over 6 eV were about 1.2 eV off. The work and the dipole are unchecked. About a fifth of the library was added after this comparison: most of its magnets, ordered alloys and semimetals, every crystal of over 24 atoms, and those with Pr, Nd or a noble gas.", "properties": {"valence offset": {"bar": "missed, with a mean error in a change of 0.92 eV, against a bar of 0.35 and 1.76 for predicting no change", "least_change_taken_as_resolved": "0.95 eV"}, "conduction offset": {"bar": "missed, with a mean error in a change of 0.70 eV, against a bar of 0.35 and 1.42 for predicting no change", "least_change_taken_as_resolved": "0.95 eV"}}}, "known_limit": "Our DFT code often warns that a k-mesh, which is shifted off Γ, lacks the crystal's symmetry. For 107 bulk crystals with that warning, the HSE06 gaps were within 0.1 eV of VASP's. Its effect on the slabs is untested.", "warnings": ["Spin–orbit coupling may close or invert HfGeTe₄'s gap, which these edges don't allow for, so they may be out by a few tenths of an eV.", "Nothing tests whether the two crystals would react, or whether this interface could be grown. Other faces, endings or oxygen contents can give very different values."], "substrate": {"formula": "BN", "space_group": "F-43m", "lattice_lengths_A": [3.611, 3.611, 3.611], "face": "(110)", "cells_in_the_ending": 1, "outer_planes_before_relaxing": "BN, BN at 1.3 Å, BN at 2.6 Å", "hse06_gap_eV": 5.79, "spin_orbit_coupling_included": false, "bare_ionisation_energy_eV": 7.94, "bare_electron_affinity_eV": 2.15}, "film": {"formula": "HfGeTe4", "space_group": "Cmc2_1", "lattice_lengths_A": [3.98, 16.195, 11.036], "face": "(010)", "cells_in_the_ending": 1, "outer_planes_before_relaxing": "Te, Te at 1.3 Å, Te at 1.6 Å, Hf at 2.2 Å", "hse06_gap_eV": 0.65, "spin_orbit_coupling_included": true, "bare_ionisation_energy_eV": 4.57, "bare_electron_affinity_eV": 3.91}, "fit": "2 cells of HfGeTe₄(010) on 9 of BN(110), with [100] along [1-1-4], in 83.0 Å² and 270 atoms; the film is strained by −1.8% and −3.8% in the plane and +3.0% along its normal", "values": {"valence_offset_eV": 3.08, "conduction_offset_eV": -2.06, "work_of_separation_J_per_m2": 0.25, "shortest_distance_across_A": 2.98, "interface_dipole_eV": -0.29, "alignment": "straddling (type I), with the lower conduction edge in HfGeTe₄ and the higher valence edge in HfGeTe₄"}, "standard_errors": {}, "definitions": {"valence_offset_eV": "The film's valence edge less the substrate's.", "conduction_offset_eV": "The film's conduction edge less the substrate's.", "work_of_separation_J_per_m2": "The energy to part the interface into two relaxed slabs, with the film still strained.", "shortest_distance_across_A": "The shortest distance between an atom of the substrate and one of the film.", "interface_dipole_eV": "How far joining raises the film's levels against the substrate's, from where a common vacuum level puts them."}, "search": ["the learned potential PET-MAD, with D3's dispersion, relaxed 32 placings, and has a work of separation of 0.28 J/m² for this one", "BN ends, before relaxing and in one cell of its face, in BN, BN at 1.3 Å, BN at 2.6 Å", "HfGeTe₄ ends, before relaxing and in one cell of its face, in Te, Te at 1.3 Å, Te at 1.6 Å, Hf at 2.2 Å"], "other_endings": [], "bonding": "shortest distance across 2.98 Å (Te–B, the film's atom first); contacts within 1.17 times their covalent radii and 0.7 Å of both atoms' shortest: none", "structure": {"cell_A": [[2.553, 7.221, 0.0], [-10.212, 3.611, 0.0], [0.0, 0.0, 53.76]], "symbols": "B N B N B N B N B N B N B N B N B N B N B N B N B N B N B N B N B N B N B N B N B N B N B N B N B N B N B N B N B N B N B N B N B N B N B N B N B N B N B N B N B N B N B N B N B N B N B N B N B N B N B N B N B N B N B N B N B N B N B N B N B N B N B N B N B N B N B N B N B N B N B N B N B N B N B N B N B N B N B N B N B N B N B N B N B N B N B N B N B N B N B N B N B N B N B N B N B N B N B N Te Te Te Hf Te Ge Ge Te Hf Te Te Te Te Te Te Hf Te Ge Ge Te Hf Te Te Te Te Te Te Hf Te Ge Ge Te Hf Te Te Te Te Te Te Hf Te Ge Ge Te Hf Te Te Te Te Te Te Hf Te Ge Ge Te Hf Te Te Te Te Te Te Hf Te Ge Ge Te Hf Te Te Te", "substrate_atoms": 198, "positions_from_the_learned_potential_A": [[-7.66, 7.03, 7.44], [-6.38, 6.38, 7.22], [-6.38, 5.41, 8.44], [-7.66, 4.53, 8.46], [-7.66, 3.61, 9.78], [-6.38, 6.32, 9.77], [-6.38, 5.42, 11.03], [-7.66, 4.51, 11.03], [-7.66, 7.22, 12.31], [-6.38, 6.32, 12.31], [-6.38, 5.42, 13.59], [-7.66, 4.51, 13.59], [-7.66, 3.61, 14.86], [-6.38, 6.32, 14.86], [-6.38, 5.42, 16.14], [-7.66, 4.51, 16.14], [-7.67, 3.61, 17.4], [-6.38, 6.31, 17.42], [-6.38, 5.41, 18.73], [-7.65, 4.54, 18.73], [-7.65, 3.43, 19.75], [-6.38, 6.38, 19.96], [-7.66, 10.64, 7.44], [-6.38, 9.99, 7.22], [-6.38, 9.02, 8.44], [-7.66, 8.14, 8.46], [-7.66, 7.22, 9.78], [-6.38, 9.93, 9.77], [-6.38, 9.03, 11.03], [-7.66, 8.12, 11.03], [-10.21, 3.61, 12.31], [-6.38, 9.93, 12.31], [-6.38, 9.03, 13.59], [-7.66, 8.12, 13.59], [-7.66, 7.22, 14.86], [-6.38, 9.93, 14.86], [-6.38, 9.03, 16.14], [-7.66, 8.12, 16.14], [-7.66, 7.21, 17.39], [-6.39, 9.93, 17.42], [-6.39, 9.02, 18.73], [-7.66, 8.14, 18.72], [-7.66, 7.03, 19.74], [-6.38, 9.99, 19.97], [-5.11, 7.03, 7.44], [-3.83, 6.38, 7.22], [-3.83, 5.41, 8.44], [-5.11, 4.53, 8.46], [-5.11, 3.61, 9.78], [-3.83, 6.32, 9.77], [-3.83, 5.42, 11.03], [-5.11, 4.51, 11.03], [-5.11, 7.22, 12.31], [-3.83, 6.32, 12.31], [-3.83, 5.42, 13.59], [-5.11, 4.51, 13.59], [-5.11, 3.61, 14.86], [-3.83, 6.32, 14.86], [-3.83, 5.42, 16.14], [-5.11, 4.51, 16.14], [-5.11, 3.61, 17.39], [-3.83, 6.32, 17.41], [-3.83, 5.42, 18.72], [-5.11, 4.54, 18.72], [-5.1, 3.42, 19.72], [-3.82, 6.39, 19.96], [-7.66, 3.42, 7.44], [-6.38, 2.76, 7.22], [-3.83, 9.02, 8.44], [-5.11, 8.14, 8.46], [-5.11, 7.22, 9.78], [-6.38, 2.71, 9.77], [-3.83, 9.03, 11.03], [-5.11, 8.12, 11.03], [-7.66, 3.61, 12.31], [-6.38, 2.71, 12.31], [-3.83, 9.03, 13.59], [-5.11, 8.12, 13.59], [-5.11, 7.22, 14.86], [-6.38, 2.71, 14.86], [-3.83, 9.03, 16.14], [-5.11, 8.12, 16.14], [-5.11, 7.22, 17.39], [-6.38, 2.71, 17.42], [-3.83, 9.02, 18.72], [-5.1, 8.15, 18.72], [-5.11, 7.04, 19.74], [-6.37, 2.77, 19.96], [-2.55, 7.03, 7.44], [-1.28, 6.38, 7.22], [-1.28, 5.41, 8.44], [-2.55, 4.53, 8.46], [-2.55, 3.61, 9.78], [-1.28, 6.32, 9.77], [-1.28, 5.42, 11.03], [-2.55, 4.51, 11.03], [-2.55, 7.22, 12.31], [-1.28, 6.32, 12.31], [-1.28, 5.42, 13.59], [-2.55, 4.51, 13.59], [-2.55, 3.61, 14.86], [-1.28, 6.32, 14.86], [-1.28, 5.42, 16.14], [-2.55, 4.51, 16.14], [-2.55, 3.61, 17.39], [-1.28, 6.31, 17.41], [-1.27, 5.41, 18.72], [-2.55, 4.54, 18.72], [-2.55, 3.45, 19.78], [-1.27, 6.37, 19.95], [-5.11, 3.42, 7.44], [-3.83, 2.76, 7.22], [-3.83, 1.8, 8.44], [-2.55, 8.14, 8.46], [-2.55, 7.22, 9.78], [-3.83, 2.71, 9.77], [-3.83, 1.81, 11.03], [-2.55, 8.12, 11.03], [-5.11, 3.61, 12.31], [-3.83, 2.71, 12.31], [-3.83, 1.81, 13.59], [-2.55, 8.12, 13.59], [-2.55, 7.22, 14.86], [-3.83, 2.71, 14.86], [-3.83, 1.81, 16.14], [-2.55, 8.12, 16.14], [-2.55, 7.22, 17.39], [-3.83, 2.71, 17.41], [-3.83, 1.81, 18.72], [-2.55, 8.14, 18.72], [-2.54, 7.05, 19.76], [-3.83, 2.76, 19.93], [-0.0, 3.42, 7.44], [-8.94, 6.38, 7.22], [-8.94, 5.41, 8.44], [-0.0, 0.92, 8.46], [-7.66, 10.83, 9.78], [-8.94, 6.32, 9.77], [-8.94, 5.42, 11.03], [0.0, 0.9, 11.03], [0.0, 3.61, 12.31], [-8.94, 6.32, 12.31], [-8.94, 5.42, 13.59], [0.0, 0.9, 13.59], [-7.66, 10.83, 14.86], [-8.94, 6.32, 14.86], [-8.94, 5.42, 16.14], [0.0, 0.9, 16.14], [2.55, 7.22, 17.39], [-8.93, 6.31, 17.42], [-8.94, 5.41, 18.73], [-0.0, 0.92, 18.72], [-7.66, 10.64, 19.73], [-8.93, 6.37, 19.97], [-0.0, 7.03, 7.44], [1.28, 6.38, 7.22], [1.28, 5.41, 8.44], [-0.0, 4.53, 8.46], [0.0, 3.61, 9.78], [1.28, 6.32, 9.77], [1.28, 5.42, 11.03], [0.0, 4.51, 11.03], [0.0, 7.22, 12.31], [1.28, 6.32, 12.31], [1.28, 5.42, 13.59], [0.0, 4.51, 13.59], [0.0, 3.61, 14.86], [1.28, 6.32, 14.86], [1.28, 5.42, 16.14], [0.0, 4.51, 16.14], [0.01, 3.6, 17.39], [1.27, 6.32, 17.41], [1.27, 5.4, 18.72], [0.0, 4.53, 18.72], [0.01, 3.42, 19.74], [1.28, 6.37, 19.96], [-2.55, 3.42, 7.44], [-1.28, 2.76, 7.22], [-1.28, 1.8, 8.44], [-2.55, 0.92, 8.46], [0.0, 7.22, 9.78], [-1.28, 2.71, 9.77], [-1.28, 1.81, 11.03], [0.0, 8.12, 11.03], [-2.55, 3.61, 12.31], [-1.28, 2.71, 12.31], [-1.28, 1.81, 13.59], [-2.55, 0.9, 13.59], [0.0, 7.22, 14.86], [-1.28, 2.71, 14.86], [-1.28, 1.81, 16.14], [-2.55, 0.9, 16.14], [-0.0, 7.22, 17.39], [-1.27, 2.7, 17.41], [-1.28, 1.81, 18.73], [-2.55, 0.92, 18.72], [0.01, 7.03, 19.73], [-1.27, 2.76, 19.96], [-8.95, 4.68, 46.54], [-6.66, 3.87, 45.25], [0.64, 7.37, 44.93], [-6.71, 9.98, 44.37], [-2.42, 8.47, 43.18], [-1.65, 2.09, 43.12], [-4.83, 9.32, 42.4], [-9.44, 4.86, 42.33], [-2.26, 6.38, 41.14], [-5.08, 7.38, 40.61], [0.34, 7.46, 40.3], [-1.9, 8.28, 38.93], [-7.0, 10.08, 38.26], [-4.76, 9.28, 36.89], [-1.25, 1.95, 36.58], [-8.64, 4.57, 36.06], [-3.04, 6.66, 34.84], [0.27, 7.49, 34.78], [-6.74, 3.89, 34.07], [-7.52, 10.27, 34.01], [-1.62, 8.19, 32.8], [-4.44, 9.18, 32.27], [-0.29, 5.66, 31.96], [-3.81, 2.87, 30.59], [-8.92, 4.67, 29.92], [-6.67, 3.86, 28.55], [0.66, 7.37, 28.24], [-6.73, 9.98, 27.72], [-2.43, 8.48, 26.54], [-1.65, 2.08, 26.45], [-4.84, 9.32, 25.7], [-9.45, 4.84, 25.69], [-2.25, 6.36, 24.52], [-5.11, 7.36, 23.91], [0.27, 7.47, 23.48], [-2.09, 8.37, 22.41], [-7.68, 8.29, 46.54], [-5.39, 7.48, 45.25], [-0.64, 3.76, 44.93], [-7.99, 6.37, 44.37], [-3.7, 4.86, 43.18], [-0.37, 5.7, 43.12], [-6.11, 5.71, 42.4], [-8.16, 8.47, 42.33], [-3.54, 2.77, 41.14], [-6.36, 3.77, 40.61], [-0.93, 3.85, 40.3], [-3.17, 4.67, 38.93], [-8.28, 6.47, 38.26], [-6.04, 5.67, 36.89], [0.03, 5.56, 36.58], [-7.36, 8.18, 36.06], [-4.32, 3.05, 34.84], [-1.0, 3.88, 34.78], [-5.47, 7.5, 34.07], [-8.79, 6.66, 34.01], [-2.9, 4.58, 32.8], [-5.72, 5.57, 32.27], [-1.57, 2.04, 31.96], [-2.53, 6.48, 30.59], [-7.64, 8.28, 29.92], [-5.4, 7.47, 28.55], [-0.61, 3.75, 28.24], [-8.01, 6.37, 27.73], [-3.71, 4.85, 26.54], [-0.36, 5.7, 26.45], [-6.13, 5.71, 25.74], [-8.16, 8.47, 25.68], [-3.53, 2.77, 24.5], [-6.38, 3.8, 23.91], [-0.87, 3.81, 23.73], [-3.03, 4.71, 22.32]], "relaxed_positions_A": [[-7.66, 7.03, 7.44], [-6.38, 6.38, 7.22], [-6.38, 5.41, 8.44], [-7.66, 4.53, 8.46], [-7.66, 3.61, 9.78], [-6.38, 6.32, 9.77], [-6.38, 5.42, 11.03], [-7.66, 4.51, 11.03], [-7.66, 7.22, 12.31], [-6.38, 6.32, 12.31], [-6.38, 5.42, 13.59], [-7.66, 4.51, 13.59], [-7.66, 3.61, 14.86], [-6.38, 6.32, 14.86], [-6.38, 5.42, 16.14], [-7.66, 4.51, 16.14], [-7.66, 3.6, 17.4], [-6.38, 6.32, 17.41], [-6.38, 5.41, 18.74], [-7.66, 4.53, 18.72], [-7.66, 3.43, 19.76], [-6.38, 6.38, 19.96], [-7.66, 10.64, 7.44], [-6.38, 9.99, 7.22], [-6.38, 9.02, 8.44], [-7.66, 8.14, 8.46], [-7.66, 7.22, 9.78], [-6.38, 9.93, 9.77], [-6.38, 9.03, 11.03], [-7.66, 8.12, 11.03], [-10.21, 3.61, 12.31], [-6.38, 9.93, 12.31], [-6.38, 9.03, 13.59], [-7.66, 8.12, 13.59], [-7.66, 7.22, 14.86], [-6.38, 9.93, 14.86], [-6.38, 9.03, 16.14], [-7.66, 8.12, 16.14], [-7.66, 7.21, 17.4], [-6.38, 9.92, 17.41], [-6.38, 9.02, 18.75], [-7.66, 8.14, 18.72], [-7.66, 7.04, 19.76], [-6.38, 9.98, 19.97], [-5.11, 7.03, 7.44], [-3.83, 6.38, 7.22], [-3.83, 5.41, 8.44], [-5.11, 4.53, 8.46], [-5.11, 3.61, 9.78], [-3.83, 6.32, 9.77], [-3.83, 5.42, 11.03], [-5.11, 4.51, 11.03], [-5.11, 7.22, 12.31], [-3.83, 6.32, 12.31], [-3.83, 5.42, 13.59], [-5.11, 4.51, 13.59], [-5.11, 3.61, 14.86], [-3.83, 6.32, 14.86], [-3.83, 5.42, 16.14], [-5.11, 4.51, 16.14], [-5.11, 3.6, 17.4], [-3.83, 6.32, 17.41], [-3.83, 5.41, 18.74], [-5.11, 4.54, 18.72], [-5.11, 3.43, 19.73], [-3.83, 6.38, 19.96], [-7.66, 3.42, 7.44], [-6.38, 2.76, 7.22], [-3.83, 9.02, 8.44], [-5.11, 8.14, 8.46], [-5.11, 7.22, 9.78], [-6.38, 2.71, 9.77], [-3.83, 9.03, 11.03], [-5.11, 8.12, 11.03], [-7.66, 3.61, 12.31], [-6.38, 2.71, 12.31], [-3.83, 9.03, 13.59], [-5.11, 8.12, 13.59], [-5.11, 7.22, 14.86], [-6.38, 2.71, 14.86], [-3.83, 9.03, 16.14], [-5.11, 8.12, 16.14], [-5.1, 7.21, 17.4], [-6.38, 2.71, 17.41], [-3.83, 9.02, 18.74], [-5.11, 8.14, 18.72], [-5.1, 7.05, 19.75], [-6.38, 2.77, 19.96], [-2.55, 7.03, 7.44], [-1.28, 6.38, 7.22], [-1.28, 5.41, 8.44], [-2.55, 4.53, 8.46], [-2.55, 3.61, 9.78], [-1.28, 6.32, 9.77], [-1.28, 5.42, 11.03], [-2.55, 4.51, 11.03], [-2.55, 7.22, 12.31], [-1.28, 6.32, 12.31], [-1.28, 5.42, 13.59], [-2.55, 4.51, 13.59], [-2.55, 3.61, 14.86], [-1.28, 6.32, 14.86], [-1.28, 5.42, 16.14], [-2.55, 4.51, 16.14], [-2.55, 3.6, 17.4], [-1.28, 6.31, 17.41], [-1.28, 5.4, 18.74], [-2.55, 4.53, 18.72], [-2.55, 3.45, 19.79], [-1.27, 6.36, 19.95], [-5.11, 3.42, 7.44], [-3.83, 2.76, 7.22], [-3.83, 1.8, 8.44], [-2.55, 8.14, 8.46], [-2.55, 7.22, 9.78], [-3.83, 2.71, 9.77], [-3.83, 1.81, 11.03], [-2.55, 8.12, 11.03], [-5.11, 3.61, 12.31], [-3.83, 2.71, 12.31], [-3.83, 1.81, 13.59], [-2.55, 8.12, 13.59], [-2.55, 7.22, 14.86], [-3.83, 2.71, 14.86], [-3.83, 1.81, 16.14], [-2.55, 8.12, 16.14], [-2.55, 7.21, 17.4], [-3.83, 2.71, 17.4], [-3.83, 1.8, 18.73], [-2.55, 8.14, 18.72], [-2.54, 7.06, 19.77], [-3.84, 2.76, 19.92], [-0.0, 3.42, 7.44], [-8.94, 6.38, 7.22], [-8.94, 5.41, 8.44], [-0.0, 0.92, 8.46], [-7.66, 10.83, 9.78], [-8.94, 6.32, 9.77], [-8.94, 5.42, 11.03], [0.0, 0.9, 11.03], [0.0, 3.61, 12.31], [-8.94, 6.32, 12.31], [-8.94, 5.42, 13.59], [0.0, 0.9, 13.59], [-7.66, 10.83, 14.86], [-8.94, 6.32, 14.86], [-8.94, 5.42, 16.14], [0.0, 0.9, 16.14], [2.55, 7.21, 17.4], [-8.93, 6.31, 17.41], [-8.94, 5.4, 18.75], [0.0, 0.92, 18.72], [-7.66, 10.65, 19.76], [-8.94, 6.37, 19.97], [-0.0, 7.03, 7.44], [1.28, 6.38, 7.22], [1.28, 5.41, 8.44], [-0.0, 4.53, 8.46], [0.0, 3.61, 9.78], [1.28, 6.32, 9.77], [1.28, 5.42, 11.03], [0.0, 4.51, 11.03], [0.0, 7.22, 12.31], [1.28, 6.32, 12.31], [1.28, 5.42, 13.59], [0.0, 4.51, 13.59], [0.0, 3.61, 14.86], [1.28, 6.32, 14.86], [1.28, 5.42, 16.14], [0.0, 4.51, 16.14], [0.0, 3.6, 17.4], [1.28, 6.31, 17.41], [1.28, 5.4, 18.75], [0.0, 4.53, 18.72], [-0.0, 3.43, 19.76], [1.28, 6.37, 19.96], [-2.55, 3.42, 7.44], [-1.28, 2.76, 7.22], [-1.28, 1.8, 8.44], [-2.55, 0.92, 8.46], [0.0, 7.22, 9.78], [-1.28, 2.71, 9.77], [-1.28, 1.81, 11.03], [0.0, 8.12, 11.03], [-2.55, 3.61, 12.31], [-1.28, 2.71, 12.31], [-1.28, 1.81, 13.59], [-2.55, 0.9, 13.59], [0.0, 7.22, 14.86], [-1.28, 2.71, 14.86], [-1.28, 1.81, 16.14], [-2.55, 0.9, 16.14], [-0.0, 7.21, 17.4], [-1.27, 2.71, 17.41], [-1.28, 1.8, 18.74], [-2.55, 0.91, 18.72], [0.0, 7.03, 19.75], [-1.28, 2.76, 19.96], [-8.92, 4.66, 46.72], [-6.63, 3.85, 45.43], [0.67, 7.35, 45.11], [-6.68, 9.96, 44.55], [-2.39, 8.45, 43.36], [-1.61, 2.07, 43.3], [-4.8, 9.3, 42.58], [-9.41, 4.83, 42.51], [-2.23, 6.36, 41.32], [-5.05, 7.35, 40.79], [0.38, 7.44, 40.48], [-1.86, 8.26, 39.11], [-6.97, 10.06, 38.44], [-4.73, 9.26, 37.07], [-1.22, 1.93, 36.76], [-8.61, 4.55, 36.23], [-3.01, 6.64, 35.02], [0.31, 7.47, 34.96], [-6.71, 3.87, 34.25], [-7.48, 10.25, 34.19], [-1.59, 8.16, 32.97], [-4.41, 9.16, 32.45], [-0.26, 5.63, 32.14], [-3.78, 2.85, 30.76], [-8.89, 4.65, 30.1], [-6.64, 3.84, 28.73], [0.7, 7.34, 28.42], [-6.68, 9.95, 27.89], [-2.39, 8.44, 26.7], [-1.59, 2.05, 26.62], [-4.79, 9.29, 25.87], [-9.39, 4.81, 25.85], [-2.19, 6.34, 24.68], [-5.07, 7.34, 24.07], [0.35, 7.45, 23.68], [-2.02, 8.31, 22.57], [-7.65, 8.27, 46.72], [-5.35, 7.46, 45.43], [-0.61, 3.74, 45.11], [-7.96, 6.35, 44.55], [-3.66, 4.84, 43.36], [-0.34, 5.68, 43.3], [-6.08, 5.69, 42.58], [-8.13, 8.44, 42.51], [-3.5, 2.75, 41.32], [-6.33, 3.74, 40.79], [-0.9, 3.83, 40.48], [-3.14, 4.65, 39.11], [-8.25, 6.45, 38.44], [-6.0, 5.65, 37.07], [0.06, 5.54, 36.76], [-7.33, 8.16, 36.23], [-4.29, 3.03, 35.02], [-0.97, 3.86, 34.96], [-5.43, 7.48, 34.25], [-8.76, 6.64, 34.19], [-2.87, 4.55, 32.97], [-5.69, 5.55, 32.45], [-1.54, 2.02, 32.14], [-2.5, 6.46, 30.76], [-7.61, 8.26, 30.1], [-5.36, 7.45, 28.73], [-0.58, 3.73, 28.42], [-7.96, 6.34, 27.89], [-3.66, 4.82, 26.69], [-0.3, 5.67, 26.63], [-6.07, 5.67, 25.9], [-8.11, 8.43, 25.85], [-3.48, 2.73, 24.66], [-6.35, 3.76, 24.07], [-0.84, 3.8, 23.84], [-3.04, 4.65, 22.48]], "largest_force_eV_per_A": 0.171}, "run_times": ["structure search with the learned potential PET-MAD and D3 (270 atoms): 788 s on 16 vCPUs (AMD EPYC).", "r²SCAN+rVV10 potentials and edges of a bulk crystal in our DFT code, 2 runs (2 to 12 atoms): 5 to 13 s each on 16 vCPUs (AMD EPYC, Intel Xeon).", "HSE06 band edges of a bulk crystal in our DFT code, 2 runs (2 to 12 atoms): 6 to 47 s each on 16 vCPUs (AMD EPYC, Intel Xeon).", "r²SCAN+rVV10 relaxation of a slab in our DFT code, 3 runs (72 to 270 atoms): 65 to 1,934 s each on 16 vCPUs (AMD EPYC, Intel Xeon).", "r²SCAN+rVV10 single point of a slab in our DFT code, 3 runs (72 to 270 atoms): 61 to 364 s each on 16 vCPUs (AMD EPYC, Intel Xeon)."]}